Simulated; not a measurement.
{"formula": "Ba3GaO4F", "space_group": "I4/mcm", "property": "dielectric response", "method": {"name": "r²SCAN perturbation theory, at 0 K", "program": "dft", "known_error": "In our tests against measurements, in r²SCAN, electronic permittivities of main-group and closed-shell compounds were typically 4% too high (65 crystals), and static ones from 20 to 40 were 16% off (20, mostly measured at room temperature)."}, "notes": ["The indices and the reflectance, at normal incidence, hold well below the gap and above the vibrations, and the polarisability is by Clausius and Mossotti's relation. A single permittivity is a mean over directions, and the single index and the reflectance follow from the mean electronic permittivity. The principal indices are listed lowest first, and the birefringence is their spread.", "Tensors have x along a and y in the plane of a and b, and a Born tensor is that of the atom at its site's listed position, with a row for each direction of the field. An element's sites are numbered in the structure's order.", "The listed frequencies are harmonic, at Γ and transverse, with each degenerate set given once. Stability away from Γ wasn't calculated.", "The remaining notes are on the crystal's structure and ground state.", "The gap in r²SCAN is typically 20 to 30% too narrow, by our tests."], "structure": {"cell": {"a": 7.231, "c": 11.728}, "sites": [["Ba", "4a", 0, 0, 0.25], ["Ba", "8h", 0.1687, 0.6687, 0], ["Ga", "4b", 0, 0.5, 0.25], ["O", "16l", 0.1413, 0.6413, 0.351], ["F", "4c", 0, 0, 0]], "relaxed_in": "r²SCAN", "starting_structure": "a guess, made by putting other elements into another crystal's structure, and relaxing or resizing it with learned potentials"}, "values": {"static_permittivity": 23.0, "electronic_permittivity": 3.63, "ionic_permittivity": 19.4, "refractive_index": 1.9, "principal_refractive_indices": [1.902, 1.902, 1.909], "birefringence": 0.007, "reflectance_below_the_gap": 0.097, "electronic_polarisability_Å3_per_formula_unit": 17.1, "static_permittivity_tensor": [[25.6, 0, 0], [0, 25.6, 0], [0, 0, 17.9]], "electronic_permittivity_tensor": [[3.62, 0, 0], [0, 3.62, 0], [0, 0, 3.64]], "born_charges_e": [{"site": "Ba1", "mean": 2.66, "tensor": [[2.8, 0, 0], [0, 2.8, 0], [0, 0, 2.37]]}, {"site": "Ba2", "mean": 2.73, "tensor": [[2.7, 0.39, 0], [0.39, 2.7, 0], [0, 0, 2.8]]}, {"site": "Ga", "mean": 2.59, "tensor": [[2.39, 0, 0], [0, 2.39, 0], [0, 0, 2.98]]}, {"site": "O", "mean": -2.31, "tensor": [[-2.25, -0.23, -0.29], [-0.23, -2.25, -0.29], [-0.25, -0.25, -2.43]]}, {"site": "F", "mean": -1.46, "tensor": [[-1.57, -0.01, 0], [0.01, -1.57, 0], [0, 0, -1.24]]}], "infrared_active_frequencies_cm-1": [58, 99, 124, 135, 145, 167, 169, 261, 264, 305, 311, 568, 573], "permittivity_that_each_adds": [6.91, 1.63, 1.0, 4.52, 0.09, 0.22, 2.41, 0.86, 0.32, 0.4, 0.5, 0.32, 0.23], "other_optical_frequencies_cm-1": [38, 55, 79, 97, 98, 99, 110, 122, 130, 130, 136, 177, 195, 208, 211, 263, 307, 324, 359, 362, 537, 588, 633, 633], "highest_polar_longitudinal_frequency_cm-1": 645}, "ground_state": {"method": "r²SCAN", "program": "dft", "energy_above_hull_meV_per_atom": 0, "magnetic_order": "none"}, "notes_on_the_results": {"notes": ["Of the 19.4 that the ions add to the mean permittivity, 6.91 comes from the vibration at 58 cm⁻¹ (kinetic energy 88% Ba), 4.52 from that at 135 cm⁻¹ (65% Ba, 21% O and 11% Ga) and 2.41 from that at 169 cm⁻¹ (43% O, 42% Ba and 15% Ga). The polar vibrations' mean frequency, weighted by what each adds and taken over inverse squares, is 85 cm⁻¹.", "The lowest optical vibration's kinetic energy is 95% Ba, and the highest one's 100% O.", "The structure's symmetry forbids piezoelectricity."]}, "run_times": {"this_property": ["r²SCAN DFPT Γ-point phonons, permittivity and Born charges with their ground state (18 atoms, 32 k-points, further k-points of its own for the field's response): 29 s on 16 vCPUs (AMD EPYC)."]}}